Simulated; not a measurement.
{"formula": "SrSc4Zn5", "space_group": "P4/mmm", "property": "Bader charges", "method": {"name": "r²SCAN, with Bader's analysis of the density", "program": "our DFT code", "known_error": "In our tests on over 100 crystals, our DFT code's and VASP's mean charges of an element differed by 0.01 e in the median, and by about 0.3 e at most, in perchlorates, where our DFT code's match a calculation with all the electrons."}, "notes": ["Sites are numbered by element in the order of the structure's list, and are given only where an element's atoms differ by 0.05 e or more.", "A Bader charge is not an oxidation state: in a salt it's usually smaller, and in an alloy it also counts how the atoms share the space.", "Our own script averages the atoms' charges, and gives any maximum of the density on a bond between two like atoms of a non-metal or metalloid to those atoms.", "Electrons between the atoms, as in an electride, count as an atom's unless the density has a maximum there."], "values": {"mean_charges_e": {"Sr": 1.19, "Sc": 1.44, "Zn": -1.39}, "charges_of_unlike_sites_e": {"Zn1": -1.44, "Zn2": -1.37, "Zn3": -1.39}, "mean_basin_volumes_Å3": {"Sr": 20.2, "Sc": 12.6, "Zn": 26.2}}, "structure": {"cell": {"a": 3.422, "c": 17.175}, "sites": [["Sr", "1a", 0, 0, 0], ["Sc", "2g", 0, 0, 0.2164], ["Sc", "2g", 0, 0, 0.4059], ["Zn", "1d", 0.5, 0.5, 0.5], ["Zn", "2h", 0.5, 0.5, 0.1315], ["Zn", "2h", 0.5, 0.5, 0.3102]], "relaxed_in": "r²SCAN", "starting_structure": "a guess, made by putting other elements into a structure that a learned potential had relaxed, and scaling its cell"}, "ground_state": {"method": "r²SCAN", "program": "our DFT code", "energy_above_hull_meV_per_atom": 43, "magnetic_order": "none"}, "run_times": {"this_property": ["Our DFT code, r²SCAN single point with Bader charges (10 atoms, 400 k-points): 29 s on 4 vCPUs (AMD EPYC)."]}}